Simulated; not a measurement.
{"material": "P6₃/mmc MoSe₂(0001) on P4/nmm LaCuOSe(100)", "family": "junctions of semiconductors and insulators", "design": {"substrate": "LaCuOSe", "film": "MoSe2", "fit": 1}, "method": "One abrupt interface between two stoichiometric slabs in vacuum, at 0 K, with the film strained to the substrate. Indices are on the axes of each space group's standard setting. Each crystal was relaxed beforehand in r²SCAN+rVV10 in VASP. The learned potential PET-MAD ranked its faces and endings, and with D3 chose the arrangement, and but for magnetic metals and some other magnets set the film's thinning and inner displacements and each slab's far face, which DFT holds as they are. r²SCAN+rVV10 in our DFT code (PAW, 480 eV, dipole correction) relaxed up to 6 Å on each side of the interface, and the same atoms of each slab alone, for up to three pairs of endings. The values are those of the pair with the highest work of separation less the cost of its two cuts, which is the potential's less what the bare slabs gain in DFT. Band edges are those of the unstrained bulk crystals in HSE06, plus any spin–orbit shift from r²SCAN in VASP, lined up by the atoms' potentials in each slab's middle, and followed to the interface along any field there.", "check_against_measurements": {"summary": "The valence offsets were compared with published measurements on 103 pairs, whatever face was measured, and the conduction offsets on 40, many of them derived from measured gaps. They were 0.91 and 0.93 eV off (root mean square). Half of the valence offsets were within 0.38 eV, but 19 missed by over 1 eV, and the worst by 3.9 eV. Sorted afterwards, those with a face that is said to be made neutral by a partly filled plane, or with a warning of a field, did no better than predicting no change, and those with a gap of over 6 eV were about 1.2 eV off. The work and the dipole are unchecked. About a fifth of the library was added after this comparison: most of its magnets, ordered alloys and semimetals, every crystal of over 24 atoms, and those with Pr, Nd or a noble gas.", "properties": {"valence offset": {"bar": "missed, with a mean error in a change of 0.92 eV, against a bar of 0.35 and 1.76 for predicting no change", "least_change_taken_as_resolved": "0.95 eV"}, "conduction offset": {"bar": "missed, with a mean error in a change of 0.70 eV, against a bar of 0.35 and 1.42 for predicting no change", "least_change_taken_as_resolved": "0.95 eV"}}}, "warnings": ["Nothing tests how far the two crystals would react in time, or whether this interface could be grown. Other faces, endings or oxygen contents can give very different values."], "substrate": {"formula": "LaCuOSe", "space_group": "P4/nmm", "lattice_lengths_A": [4.043, 4.043, 8.748], "face": "(100)", "cells_in_the_ending": 1, "outer_planes_before_relaxing": "LaCuOSe, LaCuOSe at 2.0 Å", "on_the_relaxed_bare_face": "each element's outermost atom lies at a depth of 0.0 Å for Se, 0.0 Å for O, 0.2 Å for La and 0.7 Å for Cu", "hse06_gap_eV": 2.62, "r2scan_rvv10_gap_without_spin_orbit_coupling_eV": 1.82, "spin_orbit_coupling_included": true, "bare_ionisation_energy_eV": 4.31, "bare_electron_affinity_eV": 1.68}, "film": {"formula": "MoSe2", "space_group": "P6_3/mmc", "lattice_lengths_A": [3.31, 3.31, 13.126], "face": "(0001)", "cells_in_the_ending": 1, "outer_planes_before_relaxing": "Se, Mo at 1.7 Å", "on_the_relaxed_bare_face": "each element's outermost atom lies at a depth of 0.0 Å for Se and 1.6 Å for Mo", "note": "The lattice lengths are the unstrained crystal's, and the bare levels the strained film's.", "hse06_gap_eV": 1.4, "r2scan_rvv10_gap_without_spin_orbit_coupling_eV": 1.0, "spin_orbit_coupling_included": true, "bare_ionisation_energy_eV": 5.43, "bare_electron_affinity_eV": 4.02}, "fit": "11 cells of MoSe₂(0001) on 3 of LaCuOSe(100), with [5-4-10] along [001], in 106.1 Å² and 240 atoms; the film is strained by +3.6% and −1.9% in the plane and −0.1% along its normal", "values": {"valence_offset_eV": -0.68, "conduction_offset_eV": -1.9, "work_of_separation_J_per_m2": 0.45, "shortest_distance_across_A": 3.24, "interface_dipole_eV": 0.44, "alignment": "staggered (type II), with the lower conduction edge in MoSe₂ and the higher valence edge in LaCuOSe"}, "standard_errors": {}, "definitions": {"valence_offset_eV": "The film's valence edge less the substrate's.", "conduction_offset_eV": "The film's conduction edge less the substrate's.", "work_of_separation_J_per_m2": "The energy to part the interface into two relaxed slabs, with the film still strained.", "shortest_distance_across_A": "The shortest distance between an atom of the substrate and one of the film.", "interface_dipole_eV": "How far joining raises the film's levels against the substrate's, from where a common vacuum level puts them."}, "search": ["the learned potential PET-MAD, with D3's dispersion, relaxed 32 placings, and has a work of separation of 0.55 J/m² for this one", "LaCuOSe ends, before relaxing and in one cell of its face, in LaCuOSe, LaCuOSe at 2.0 Å", "MoSe₂ ends, before relaxing and in one cell of its face, in Se, Mo at 1.7 Å"], "other_endings": [], "bonding": "shortest distance across 3.24 Å (Se–O, the film's atom first); contacts within 1.17 times their covalent radii and 0.7 Å of both atoms' shortest: Se–La 6.6 per nm² at 3.36–3.73 Å", "structure": {"cell_A": [[0.0, 8.748, 0.0], [-12.128, 0.0, 0.0], [0.0, 0.0, 56.0]], "symbols": "La Cu O Se La Cu O Se La Cu O Se La Cu O Se La Cu O Se La Cu O Se La Cu O Se La Cu O Se La Cu O Se La Cu O Se La Cu O Se La Cu O Se La Cu O Se La Cu O Se La Cu O Se La Cu O Se La Cu O Se La Cu O Se La Cu O Se La Cu O Se La Cu O Se La Cu O Se La Cu O Se La Cu O Se La Cu O Se La Cu O Se La Cu O Se Se Mo Se Se Mo Se Se Mo Se Se Mo Se Se Mo Se Se Mo Se Se Mo Se Se Mo Se Se Mo Se Se Mo Se Se Mo Se Se Mo Se Se Mo Se Se Mo Se Se Mo Se Se Mo Se Se Mo Se Se Mo Se Se Mo Se Se Mo Se Se Mo Se Se Mo Se Se Mo Se Se Mo Se Se Mo Se Se Mo Se Se Mo Se Se Mo Se Se Mo Se Se Mo Se Se Mo Se Se Mo Se Se Mo Se Se Mo Se Se Mo Se Se Mo Se Se Mo Se Se Mo Se Se Mo Se Se Mo Se Se Mo Se Se Mo Se Se Mo Se Se Mo Se", "substrate_atoms": 108, "positions_from_the_learned_potential_A": [[-6.06, 2.94, 7.11], [-8.08, 8.45, 7.46], [-8.08, 3.96, 6.93], [-6.06, 7.38, 6.87], [-8.08, 5.52, 8.8], [-6.06, 8.58, 9.05], [-6.06, 4.32, 8.9], [-8.08, 1.45, 9.1], [-6.06, 3.16, 11.03], [-8.08, 8.65, 11.05], [-8.08, 4.39, 10.95], [-6.06, 7.19, 11.03], [-8.09, 5.61, 13.01], [-6.06, 0.0, 13.01], [-6.06, 4.37, 13.01], [-8.09, 1.47, 13.01], [-6.06, 3.14, 15.03], [-8.09, 0.0, 15.03], [-8.09, 4.37, 15.03], [-6.06, 7.28, 15.03], [-8.09, 5.61, 17.05], [-6.06, 0.0, 17.05], [-6.06, 4.37, 17.05], [-8.09, 1.47, 17.05], [-6.05, 3.16, 19.07], [-8.1, 8.7, 19.06], [-8.08, 4.39, 19.08], [-6.06, 7.24, 19.02], [-8.09, 5.54, 21.22], [-6.05, 8.65, 21.0], [-6.06, 4.32, 21.14], [-8.07, 1.5, 21.01], [-6.06, 3.12, 23.09], [-8.1, 8.43, 22.58], [-8.09, 4.1, 23.09], [-6.11, 7.28, 23.07], [-2.02, 2.94, 7.11], [-4.04, 8.45, 7.46], [-4.04, 3.96, 6.93], [-2.02, 7.38, 6.87], [-4.04, 5.52, 8.8], [-2.01, 8.58, 9.05], [-2.02, 4.32, 8.9], [-4.04, 1.45, 9.1], [-2.02, 3.16, 11.03], [-4.04, 8.65, 11.05], [-4.04, 4.39, 10.95], [-2.02, 7.19, 11.03], [-4.04, 5.61, 13.01], [-2.02, 0.0, 13.01], [-2.02, 4.37, 13.01], [-4.04, 1.47, 13.01], [-2.02, 3.14, 15.03], [-4.04, 0.0, 15.03], [-4.04, 4.37, 15.03], [-2.02, 7.28, 15.03], [-4.04, 5.61, 17.05], [-2.02, 0.0, 17.05], [-2.02, 4.37, 17.05], [-4.04, 1.47, 17.05], [-2.02, 3.16, 19.06], [-4.03, 8.69, 19.04], [-4.04, 4.39, 19.08], [-2.02, 7.23, 19.03], [-4.04, 5.55, 21.22], [-2.06, 8.68, 21.0], [-2.02, 4.31, 21.13], [-4.05, 1.49, 21.04], [-2.03, 3.09, 23.06], [-4.07, 8.4, 22.62], [-4.02, 4.14, 23.09], [-2.03, 7.29, 23.07], [-10.11, 2.94, 7.11], [-12.12, 8.45, 7.46], [-12.13, 3.96, 6.93], [-10.1, 7.38, 6.87], [-12.13, 5.52, 8.8], [-10.1, 8.58, 9.05], [-10.11, 4.32, 8.9], [-12.12, 1.45, 9.1], [-10.11, 3.16, 11.03], [-12.12, 8.65, 11.05], [-12.13, 4.39, 10.95], [-10.1, 7.19, 11.03], [0.0, 5.61, 13.01], [-10.11, 0.0, 13.01], [-10.11, 4.37, 13.01], [0.0, 1.47, 13.01], [-10.11, 3.14, 15.03], [0.0, 0.0, 15.03], [0.0, 4.37, 15.03], [-10.11, 7.28, 15.03], [0.0, 5.61, 17.05], [-10.11, 0.0, 17.05], [-10.11, 4.37, 17.05], [0.0, 1.47, 17.05], [-10.1, 3.16, 19.06], [-12.12, 8.7, 19.05], [-0.0, 4.39, 19.08], [-10.11, 7.22, 19.02], [-12.13, 5.53, 21.23], [-10.1, 8.68, 20.98], [-10.1, 4.31, 21.12], [-0.0, 1.5, 20.99], [-10.1, 3.05, 23.03], [-0.03, 8.43, 22.55], [-12.11, 4.09, 23.07], [-10.14, 7.34, 23.08], [-1.03, 5.32, 49.13], [-11.7, 6.63, 47.49], [-1.03, 5.32, 45.85], [-11.74, 6.62, 42.56], [-1.07, 5.31, 40.91], [-11.74, 6.62, 39.26], [-1.06, 5.3, 36.01], [-11.73, 6.61, 34.36], [-1.06, 5.3, 32.71], [-11.76, 6.62, 29.44], [-1.1, 5.31, 27.81], [-11.78, 6.6, 26.15], [-3.24, 7.71, 49.13], [-1.78, 0.27, 47.49], [-3.24, 7.71, 45.85], [-1.81, 0.25, 42.56], [-3.27, 7.69, 40.91], [-1.81, 0.25, 39.26], [-3.27, 7.69, 36.01], [-1.81, 0.25, 34.36], [-3.27, 7.69, 32.71], [-1.83, 0.24, 29.46], [-3.29, 7.69, 27.81], [-1.84, 0.26, 26.16], [-2.13, 2.14, 49.13], [-0.68, 3.45, 47.49], [-2.14, 2.14, 45.85], [-0.71, 3.43, 42.56], [-2.17, 2.13, 40.91], [-0.71, 3.44, 39.26], [-2.16, 2.12, 36.01], [-0.7, 3.43, 34.36], [-2.16, 2.12, 32.71], [-0.73, 3.42, 29.46], [-2.2, 2.1, 27.83], [-0.76, 3.42, 26.19], [-6.54, 6.91, 49.13], [-5.09, 8.22, 47.49], [-6.55, 6.91, 45.85], [-5.12, 8.21, 42.56], [-6.58, 6.9, 40.91], [-5.12, 8.21, 39.26], [-6.57, 6.89, 36.01], [-5.11, 8.2, 34.36], [-6.57, 6.89, 32.71], [-5.15, 8.2, 29.44], [-6.6, 6.9, 27.79], [-5.12, 8.2, 26.17], [-5.44, 1.35, 49.13], [-3.98, 2.65, 47.49], [-5.44, 1.34, 45.85], [-4.02, 2.64, 42.56], [-5.48, 1.33, 40.91], [-4.02, 2.64, 39.26], [-5.47, 1.33, 36.01], [-4.01, 2.64, 34.36], [-5.47, 1.33, 32.71], [-4.06, 2.63, 29.46], [-5.5, 1.31, 27.8], [-4.04, 2.63, 26.17], [-4.34, 4.53, 49.13], [-2.88, 5.84, 47.49], [-4.34, 4.53, 45.85], [-2.92, 5.82, 42.56], [-4.38, 4.51, 40.91], [-2.92, 5.82, 39.26], [-4.37, 4.51, 36.01], [-2.91, 5.82, 34.36], [-4.37, 4.51, 32.71], [-2.95, 5.81, 29.46], [-4.41, 4.5, 27.81], [-2.95, 5.81, 26.16], [-9.85, 6.12, 49.13], [-8.39, 7.43, 47.49], [-9.85, 6.12, 45.85], [-8.43, 7.41, 42.56], [-9.89, 6.1, 40.91], [-8.43, 7.41, 39.26], [-9.88, 6.1, 36.01], [-8.42, 7.41, 34.36], [-9.88, 6.1, 32.71], [-8.45, 7.41, 29.42], [-9.93, 6.11, 27.79], [-8.44, 7.39, 26.15], [-8.75, 0.55, 49.13], [-7.29, 1.86, 47.49], [-8.75, 0.55, 45.85], [-7.33, 1.84, 42.56], [-8.79, 0.54, 40.91], [-7.33, 1.84, 39.26], [-8.78, 0.53, 36.01], [-7.32, 1.84, 34.36], [-8.78, 0.53, 32.71], [-7.35, 1.83, 29.42], [-8.81, 0.52, 27.78], [-7.34, 1.83, 26.14], [-7.65, 3.73, 49.13], [-6.19, 5.04, 47.49], [-7.65, 3.73, 45.85], [-6.22, 5.03, 42.56], [-7.68, 3.72, 40.91], [-6.22, 5.03, 39.26], [-7.68, 3.71, 36.01], [-6.22, 5.02, 34.36], [-7.68, 3.71, 32.71], [-6.26, 5.02, 29.43], [-7.71, 3.7, 27.78], [-6.24, 5.02, 26.14], [-12.06, 8.5, 49.13], [-10.6, 1.06, 47.49], [-12.06, 8.5, 45.85], [-10.63, 1.05, 42.56], [-12.09, 8.49, 40.91], [-10.63, 1.05, 39.26], [-12.09, 8.49, 36.01], [-10.63, 1.05, 34.36], [-12.09, 8.49, 32.71], [-10.65, 1.03, 29.43], [-12.13, 8.48, 27.79], [-10.67, 1.03, 26.14], [-10.95, 2.94, 49.13], [-9.5, 4.24, 47.49], [-10.96, 2.93, 45.85], [-9.53, 4.23, 42.56], [-10.99, 2.92, 40.91], [-9.53, 4.23, 39.26], [-10.98, 2.92, 36.01], [-9.52, 4.23, 34.36], [-10.98, 2.92, 32.71], [-9.56, 4.22, 29.42], [-11.02, 2.9, 27.8], [-9.57, 4.23, 26.16]], "relaxed_positions_A": [[-6.06, 2.94, 7.11], [-8.08, 8.45, 7.46], [-8.08, 3.96, 6.93], [-6.06, 7.38, 6.87], [-8.08, 5.52, 8.8], [-6.06, 8.58, 9.05], [-6.06, 4.32, 8.9], [-8.08, 1.45, 9.1], [-6.06, 3.16, 11.03], [-8.08, 8.65, 11.05], [-8.08, 4.39, 10.95], [-6.06, 7.19, 11.03], [-8.09, 5.61, 13.01], [-6.06, 0.0, 13.01], [-6.06, 4.37, 13.01], [-8.09, 1.47, 13.01], [-6.06, 3.14, 15.03], [-8.09, 0.0, 15.03], [-8.09, 4.37, 15.03], [-6.06, 7.28, 15.03], [-8.09, 5.61, 17.05], [-6.06, 0.0, 17.05], [-6.06, 4.37, 17.05], [-8.09, 1.47, 17.05], [-6.06, 3.15, 19.06], [-8.09, 8.71, 19.08], [-8.08, 4.39, 19.1], [-6.06, 7.23, 19.02], [-8.08, 5.54, 21.23], [-6.07, 8.66, 20.97], [-6.06, 4.32, 21.16], [-8.08, 1.54, 21.01], [-6.05, 3.09, 23.08], [-8.11, 8.48, 22.54], [-8.08, 4.07, 23.14], [-6.11, 7.35, 23.08], [-2.02, 2.94, 7.11], [-4.04, 8.45, 7.46], [-4.04, 3.96, 6.93], [-2.02, 7.38, 6.87], [-4.04, 5.52, 8.8], [-2.01, 8.58, 9.05], [-2.02, 4.32, 8.9], [-4.04, 1.45, 9.1], [-2.02, 3.16, 11.03], [-4.04, 8.65, 11.05], [-4.04, 4.39, 10.95], [-2.02, 7.19, 11.03], [-4.04, 5.61, 13.01], [-2.02, 0.0, 13.01], [-2.02, 4.37, 13.01], [-4.04, 1.47, 13.01], [-2.02, 3.14, 15.03], [-4.04, 0.0, 15.03], [-4.04, 4.37, 15.03], [-2.02, 7.28, 15.03], [-4.04, 5.61, 17.05], [-2.02, 0.0, 17.05], [-2.02, 4.37, 17.05], [-4.04, 1.47, 17.05], [-2.02, 3.15, 19.06], [-4.04, 8.71, 19.08], [-4.04, 4.39, 19.1], [-2.02, 7.24, 19.03], [-4.04, 5.55, 21.22], [-2.04, 8.66, 20.99], [-2.02, 4.32, 21.16], [-4.04, 1.53, 21.04], [-2.02, 3.08, 23.06], [-4.06, 8.44, 22.57], [-4.03, 4.12, 23.13], [-2.03, 7.35, 23.11], [-10.11, 2.94, 7.11], [-12.12, 8.45, 7.46], [-12.13, 3.96, 6.93], [-10.1, 7.38, 6.87], [-12.13, 5.52, 8.8], [-10.1, 8.58, 9.05], [-10.11, 4.32, 8.9], [-12.12, 1.45, 9.1], [-10.11, 3.16, 11.03], [-12.12, 8.65, 11.05], [-12.13, 4.39, 10.95], [-10.1, 7.19, 11.03], [0.0, 5.61, 13.01], [-10.11, 0.0, 13.01], [-10.11, 4.37, 13.01], [0.0, 1.47, 13.01], [-10.11, 3.14, 15.03], [0.0, 0.0, 15.03], [0.0, 4.37, 15.03], [-10.11, 7.28, 15.03], [0.0, 5.61, 17.05], [-10.11, 0.0, 17.05], [-10.11, 4.37, 17.05], [0.0, 1.47, 17.05], [-10.11, 3.15, 19.06], [-12.13, 8.71, 19.07], [0.0, 4.39, 19.1], [-10.11, 7.23, 19.03], [-12.12, 5.54, 21.23], [-10.12, 8.66, 20.97], [-10.1, 4.32, 21.16], [-0.01, 1.53, 21.01], [-10.1, 3.04, 23.05], [-0.03, 8.47, 22.55], [-12.11, 4.08, 23.12], [-10.13, 7.41, 23.13], [-1.03, 5.35, 49.11], [-11.7, 6.66, 47.47], [-1.03, 5.35, 45.83], [-11.73, 6.65, 42.54], [-1.07, 5.34, 40.89], [-11.73, 6.65, 39.24], [-1.06, 5.33, 35.99], [-11.73, 6.64, 34.34], [-1.06, 5.33, 32.69], [-11.76, 6.62, 29.44], [-1.11, 5.3, 27.81], [-11.79, 6.6, 26.13], [-3.23, 7.74, 49.11], [-1.78, 0.3, 47.47], [-3.24, 7.74, 45.83], [-1.81, 0.28, 42.54], [-3.27, 7.72, 40.89], [-1.81, 0.28, 39.24], [-3.26, 7.72, 35.99], [-1.8, 0.28, 34.34], [-3.26, 7.72, 32.69], [-1.83, 0.23, 29.46], [-3.3, 7.68, 27.81], [-1.86, 0.26, 26.16], [-2.13, 2.17, 49.11], [-0.67, 3.48, 47.47], [-2.13, 2.17, 45.83], [-0.71, 3.46, 42.54], [-2.17, 2.16, 40.89], [-0.71, 3.47, 39.24], [-2.16, 2.15, 35.99], [-0.7, 3.46, 34.34], [-2.16, 2.15, 32.69], [-0.74, 3.43, 29.46], [-2.21, 2.1, 27.84], [-0.77, 3.42, 26.19], [-6.54, 6.94, 49.11], [-5.08, 8.25, 47.47], [-6.54, 6.94, 45.83], [-5.12, 8.24, 42.54], [-6.58, 6.93, 40.89], [-5.12, 8.24, 39.24], [-6.57, 6.93, 35.99], [-5.11, 8.24, 34.34], [-6.57, 6.93, 32.69], [-5.16, 8.19, 29.45], [-6.61, 6.89, 27.78], [-5.13, 8.2, 26.16], [-5.44, 1.38, 49.11], [-3.98, 2.68, 47.47], [-5.44, 1.37, 45.83], [-4.02, 2.67, 42.54], [-5.48, 1.36, 40.89], [-4.02, 2.67, 39.24], [-5.47, 1.36, 35.99], [-4.01, 2.67, 34.34], [-5.47, 1.36, 32.69], [-4.07, 2.62, 29.46], [-5.51, 1.31, 27.8], [-4.04, 2.62, 26.17], [-4.34, 4.56, 49.11], [-2.88, 5.87, 47.47], [-4.34, 4.56, 45.83], [-2.91, 5.85, 42.54], [-4.37, 4.54, 40.89], [-2.91, 5.85, 39.24], [-4.37, 4.54, 35.99], [-2.91, 5.85, 34.34], [-4.37, 4.54, 32.69], [-2.95, 5.81, 29.46], [-4.41, 4.5, 27.81], [-2.95, 5.81, 26.16], [-9.85, 6.15, 49.11], [-8.39, 7.46, 47.47], [-9.85, 6.15, 45.83], [-8.43, 7.44, 42.54], [-9.89, 6.13, 40.89], [-8.43, 7.44, 39.24], [-9.88, 6.13, 35.99], [-8.42, 7.44, 34.34], [-9.88, 6.13, 32.69], [-8.46, 7.41, 29.42], [-9.93, 6.1, 27.77], [-8.45, 7.39, 26.12], [-8.75, 0.58, 49.11], [-7.29, 1.89, 47.47], [-8.75, 0.58, 45.83], [-7.32, 1.87, 42.54], [-8.78, 0.57, 40.89], [-7.32, 1.88, 39.24], [-8.78, 0.56, 35.99], [-7.32, 1.87, 34.34], [-8.78, 0.56, 32.69], [-7.38, 1.83, 29.41], [-8.82, 0.51, 27.76], [-7.35, 1.83, 26.12], [-7.64, 3.76, 49.11], [-6.19, 5.07, 47.47], [-7.65, 3.76, 45.83], [-6.22, 5.06, 42.54], [-7.68, 3.75, 40.89], [-6.22, 5.06, 39.24], [-7.67, 3.74, 35.99], [-6.21, 5.05, 34.34], [-7.67, 3.74, 32.69], [-6.27, 5.01, 29.43], [-7.71, 3.71, 27.77], [-6.24, 5.02, 26.13], [-12.05, 8.53, 49.11], [-10.6, 1.09, 47.47], [-12.06, 8.53, 45.83], [-10.63, 1.08, 42.54], [-12.09, 8.52, 40.89], [-10.63, 1.08, 39.24], [-12.08, 8.52, 35.99], [-10.62, 1.08, 34.34], [-12.08, 8.52, 32.69], [-10.66, 1.03, 29.42], [-12.13, 8.47, 27.78], [-10.68, 1.04, 26.12], [-10.95, 2.97, 49.11], [-9.49, 4.28, 47.47], [-10.95, 2.97, 45.83], [-9.53, 4.26, 42.54], [-10.99, 2.95, 40.89], [-9.53, 4.26, 39.24], [-10.98, 2.95, 35.99], [-9.52, 4.26, 34.34], [-10.98, 2.95, 32.69], [-9.56, 4.23, 29.42], [-11.03, 2.91, 27.79], [-9.58, 4.23, 26.15]], "largest_force_eV_per_A": 0.03}, "run_times": ["structure search with the learned potential PET-MAD and D3 (240 atoms): 240 s on 16 vCPUs (Intel Xeon).", "r²SCAN+rVV10 potentials and edges of a bulk crystal in our DFT code, 2 runs (6 to 8 atoms): 5 s each on 16 vCPUs (AMD EPYC).", "HSE06 band edges of a bulk crystal in our DFT code, 2 runs (6 to 8 atoms): 9 to 14 s each on 16 vCPUs (AMD EPYC, Intel Xeon).", "r²SCAN+rVV10 relaxation of a slab in our DFT code, 3 runs (108 to 240 atoms): 236 to 1,939 s each on 16 vCPUs (AMD EPYC).", "r²SCAN+rVV10 single point of a slab in our DFT code (240 atoms): 609 s on 60 vCPUs (Intel Xeon).", "r²SCAN+rVV10 single point of a slab in our DFT code, 2 runs (108 to 132 atoms): 171 to 193 s each on 16 vCPUs (AMD EPYC)."]}